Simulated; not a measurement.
{"series": "The (314) twin boundary in C11b crystals", "what_changes": "the crystal", "about": "These values are gathered from the members' own records, and the series may have further members that aren't given here. A pair of members is compared in the methods that have both. The methods disagree on it if two put it in opposite orders, each by more than any stated margin, and it's otherwise too close to tell if one is within that margin. Signs are counted likewise. A percentage is null where the mean size is within the margin. Agreement between methods doesn't show that they're right.", "quantities": [{"quantity": "the boundary's energy, in J/m²", "methods_and_checks": ["DFT at 0 K in the DFT code, on the lowest form that a search with potentials found, but for any that was set aside. r²SCAN relaxed it, and PBEsol and RPBE are single points, scaled to their own bulk volumes. The boundary has the crystal's own composition. The parted faces keep the boundary's repeat, with no larger reconstruction, and may keep part of the boundary. A larger repeat or a further search may find a weaker cut. Our energies of conducting compounds' boundaries have no lab check, as we found no usable measurement."], "members": [{"member": "MoSi2", "r²SCAN": 2.062, "PBEsol": 2.096, "RPBE": 1.888}, {"member": "WSi2", "r²SCAN": 2.15, "PBEsol": 2.056, "RPBE": 1.881}], "agreement": {"margin": 0.02, "all methods": {"on_each_member's_sign": {"agree": 2, "disagree": 0}, "on_each_pair's_order": {"agree": 0, "disagree": 1}}, "PBEsol against r²SCAN": {"on_each_member's_sign": {"agree": 2, "disagree": 0}, "on_each_pair's_order": {"agree": 0, "disagree": 1}, "mean_difference": -0.03, "mean_absolute_difference_as_percent_of_the_mean_size": 3.0, "mean_absolute_difference_in_changes_between_members_as_percent_of_their_mean_size": 145.5}, "RPBE against r²SCAN": {"on_each_member's_sign": {"agree": 2, "disagree": 0}, "on_each_pair's_order": {"agree": 0, "disagree": 0, "too_close_to_tell": 1}, "mean_difference": -0.221, "mean_absolute_difference_as_percent_of_the_mean_size": 10.5, "mean_absolute_difference_in_changes_between_members_as_percent_of_their_mean_size": 108.0}}}, {"quantity": "the work of separation, in J/m²", "methods_and_checks": ["DFT at 0 K in the DFT code, on the lowest form that a search with potentials found, but for any that was set aside. r²SCAN relaxed it, and PBEsol and RPBE are single points, scaled to their own bulk volumes. The boundary has the crystal's own composition. The parted faces keep the boundary's repeat, with no larger reconstruction, and may keep part of the boundary. A larger repeat or a further search may find a weaker cut. Our energies of conducting compounds' boundaries have no lab check, as we found no usable measurement."], "members": [{"member": "MoSi2", "r²SCAN": 2.91, "PBEsol": 3.25, "RPBE": 2.44}, {"member": "WSi2", "r²SCAN": 3.09, "PBEsol": 3.51, "RPBE": 2.64}], "agreement": {"margin": 0.04, "all methods": {"on_each_member's_sign": {"agree": 2, "disagree": 0}, "on_each_pair's_order": {"agree": 1, "disagree": 0}}, "PBEsol against r²SCAN": {"on_each_member's_sign": {"agree": 2, "disagree": 0}, "on_each_pair's_order": {"agree": 1, "disagree": 0}, "mean_difference": 0.38, "mean_absolute_difference_as_percent_of_the_mean_size": 12.7, "mean_absolute_difference_in_changes_between_members_as_percent_of_their_mean_size": 44.4}, "RPBE against r²SCAN": {"on_each_member's_sign": {"agree": 2, "disagree": 0}, "on_each_pair's_order": {"agree": 1, "disagree": 0}, "mean_difference": -0.46, "mean_absolute_difference_as_percent_of_the_mean_size": 15.3, "mean_absolute_difference_in_changes_between_members_as_percent_of_their_mean_size": 11.1}}}, {"quantity": "the excess volume, in Å³/Å²", "methods_and_checks": ["DFT at 0 K in the DFT code, on the lowest form that a search with potentials found, but for any that was set aside. r²SCAN relaxed it, and PBEsol and RPBE are single points, scaled to their own bulk volumes. The boundary has the crystal's own composition. The parted faces keep the boundary's repeat, with no larger reconstruction, and may keep part of the boundary. A larger repeat or a further search may find a weaker cut. Our energies of conducting compounds' boundaries have no lab check, as we found no usable measurement."], "members": [{"member": "MoSi2", "r²SCAN": 0.15}, {"member": "WSi2", "r²SCAN": 0.24}]}]}